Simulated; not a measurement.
{"series": "Adsorption of Pt(MeCp)Me3 on the Cl-ended (100) faces of Si and Ge", "what_changes": "the share of Ge", "about": "These values are gathered from the members' own records, and the series may have further members that aren't given here. A pair of members is compared in the methods that have both. The methods disagree on it if two put it in opposite orders, each by more than any stated margin, and it's otherwise too close to tell if one is within that margin. Signs are counted likewise. A percentage is null where the mean size is within the margin. Agreement between methods doesn't show that they're right.", "quantities": [{"quantity": "adsorption energy, in eV", "methods_and_checks": ["Plane-wave PAW DFT, with one adsorbate in a periodic slab's cell. A learned potential proposed the poses, r²SCAN+rVV10 relaxed the best, and the other functionals took its lowest structure, which they relaxed again on metals and left as it was elsewhere, so another form may be lower in them. Each value is for the lowest structure found in which the adsorbate stays whole, counted from the clean slab and the free adsorbate, and is negative for binding. A member that reacted in every start, or in effect in its lowest structure, is missing. Reactions weren't searched for and no barrier was calculated, so a member with no remark on a lower product may be only metastable too. Members can also differ in their cell, as each one's coverage shows, and unlike surfaces in their slab's thickness and in how fully they're ended."], "members": [{"member": "Si(100)-(2×1), with one Cl on each dimer atom", "note": "0.8 per nm²; no bond to the surface; its class is unchecked against measurements", "r²SCAN+rVV10": -0.52, "rev-vdW-DF2": -0.46, "RPBE-D3": -0.49, "HSE06-D3": -0.57, "ωB97M-V": -0.59}, {"member": "Si₀.₅Ge₀.₅(100)-(2×1), with one Cl on each dimer atom", "note": "0.8 per nm²; no bond to the surface; its class is unchecked against measurements", "r²SCAN+rVV10": -0.52, "rev-vdW-DF2": -0.46, "RPBE-D3": -0.49, "HSE06-D3": -0.57, "ωB97M-V": -0.59}, {"member": "Ge(100)-(2×1), with one Cl on each dimer atom", "note": "0.8 per nm²; no bond to the surface; its class is unchecked against measurements", "r²SCAN+rVV10": -0.51, "rev-vdW-DF2": -0.45, "RPBE-D3": -0.48, "HSE06-D3": -0.55, "ωB97M-V": -0.56}], "agreement": {"margin": 0.05, "all methods": {"on_each_member's_sign": {"agree": 3, "disagree": 0}, "on_each_pair's_order": {"agree": 0, "disagree": 0, "too_close_to_tell": 3}}, "rev-vdW-DF2 against r²SCAN+rVV10": {"on_each_member's_sign": {"agree": 3, "disagree": 0}, "on_each_pair's_order": {"agree": 0, "disagree": 0, "too_close_to_tell": 3}, "mean_difference": 0.06, "mean_absolute_difference_as_percent_of_the_mean_size": 11.6, "mean_absolute_difference_in_changes_between_members_as_percent_of_their_mean_size": null}, "RPBE-D3 against r²SCAN+rVV10": {"on_each_member's_sign": {"agree": 3, "disagree": 0}, "on_each_pair's_order": {"agree": 0, "disagree": 0, "too_close_to_tell": 3}, "mean_difference": 0.03, "mean_absolute_difference_as_percent_of_the_mean_size": 5.8, "mean_absolute_difference_in_changes_between_members_as_percent_of_their_mean_size": null}, "HSE06-D3 against r²SCAN+rVV10": {"on_each_member's_sign": {"agree": 3, "disagree": 0}, "on_each_pair's_order": {"agree": 0, "disagree": 0, "too_close_to_tell": 3}, "mean_difference": -0.0467, "mean_absolute_difference_as_percent_of_the_mean_size": 9.0, "mean_absolute_difference_in_changes_between_members_as_percent_of_their_mean_size": null}, "ωB97M-V against r²SCAN+rVV10": {"on_each_member's_sign": {"agree": 3, "disagree": 0}, "on_each_pair's_order": {"agree": 0, "disagree": 0, "too_close_to_tell": 3}, "mean_difference": -0.0633, "mean_absolute_difference_as_percent_of_the_mean_size": 12.3, "mean_absolute_difference_in_changes_between_members_as_percent_of_their_mean_size": null}}}]}